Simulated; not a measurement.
{"capacitor": "A film of wurtzite Al₀.₆₇Sc₀.₃₃N (0001), 8 cation planes thick, at the polar bulk's lattice, between Pt(111) electrodes, polarised upwards, with one N vacancy in the layer of cation plane 7", "model": "It's a periodic stack at 0 K, which starts as one domain with abrupt, coherent interfaces, though the search may move their outermost anions. One slab of the electrode joins the film's top to the next image's bottom, which shorts the capacitor. The cell's area is 55.3 Å², each plane has 6 of the film's cations, and the electrodes are strained onto it. The alloy is one ordered arrangement, with the same composition in every layer, and its rarer cations in zigzag chains of neighbours across the film, so its gap can differ from a random alloy's. Unless a change is named, the film starts stoichiometric, in whole bilayers. Polarisation is counted from the flat, layered form's, so it points to the metal-polar face.", "method": "Plane-wave PAW DFT in VASP 6.6.1 at 520 eV, with 3 irreducible k-points, Gaussian smearing of 0.15 eV and no spin. For each face the learned potential PET-MAD proposed structures, from a basin-hopping search of the registry and the outermost atoms' places, at one orientation of the electrode. Where it found several low ones, they were ranked by three DFT steps each, in a film of 6 cation planes whose middle was held as in the bulk. The whole stack's atoms and its third cell vector were then relaxed in r²SCAN+rVV10, with PET-MAD proposing the steps. Every other method is a single point on that structure. In that relaxed stack PET-MAD tried 6 anions to take. After three DFT steps its best starts had 0.00 eV and 0.00 eV (from the unrelaxed site) over the one that was relaxed in r²SCAN+rVV10, as a neutral cell. The defect repeats every 55 Å² (1.8×10¹⁴ cm⁻²), with its nearest image 5.6 Å away. A defect can trade electrons with the electrodes, and a charged one is then a sheet of charge, which can cost more than a dilute one would. The N goes to N₂ at 0 K, with no zero-point energy or correction of the molecule's binding. Where atoms took each other's sites, the defect is given where it ended. The emptied site is carried with the cation planes beside it. The bands' shifts are those of the electrostatic potential at the cations. A barrier is the distance from the Fermi level to the film's band edge, extrapolated to its outermost cations along the straight line of the electrostatic potential at its middle's atoms, whose slope is the field. In a polar (001) fluorite that line is fitted with a tail from each face, which falls to 31% a plane, so its field is the one that the middle would have without the faces' distortions. r²SCAN+rVV10's edges are those of a crystal that repeats the film's middle, on a Γ-centred mesh and without spin–orbit coupling. A layer's offset is null where it lacks a fifth or more of the bulk's anions.", "known_errors": "These energies have no measured values to be checked against. Faces of nearly the same energy can have very different barriers, and the search can miss a lower one. Between HfO₂, Hf₀.₅Zr₀.₅O₂ and ZrO₂ on one electrode, beyond the usual shift between those films, 30% of the barriers differed by over 0.25 eV (14% of their mean), and the worst by 2.5 eV, which can reverse the change on switching. So such a difference may come from the face that was found, and not from the film or electrode.", "numerical_checks": "The relaxation took 4 DFT points, and left a largest force of 0.023 eV/Å. A single point with spin ended with moments of up to 0.17 µB, on Pt, and an energy 0.016 eV a cell lower.", "the_film's_bulk": {"lattice": "stress-free", "atoms_in_its_cell": 12, "that_cell's_r²SCAN+rVV10_edges_A": [5.636, 5.657, 4.96], "angles_deg": [90.0, 90.0, 119.9], "gaps_eV": {"r²SCAN+rVV10": 3.28, "PBEsol": 2.8, "LDA": 2.75, "RPBE": 2.94, "TASK": 3.93, "HSE06": 4.2}, "the_polar_phase's_r²SCAN+rVV10_polarisation_across_the_film_uC_per_cm2": 106.3, "its_PBEsol_optical_permittivity": 5.7}, "the_electrodes": {"crystal": "fcc Pt", "face": "Pt(111)", "r²SCAN+rVV10_bulk_a_b_c_A": [3.935, 3.935, 3.935], "principal_strains_to_fit_the_film_percent": [1.8, 1.3], "atomic_planes": 5, "atoms_in_its_first_plane": {"Pt": 8}}, "energy_to_make_it_eV": {"r²SCAN+rVV10": 3.79, "PBEsol": 3.37, "LDA": 3.8, "RPBE": 2.86, "the_methods_agree_in_sign": "yes", "PBEsol_on_a_finer_k-mesh": 3.38, "r²SCAN+rVV10_with_spin": 3.79}, "without_the_defect": {"outcome": "It stays polar, with 102% of the bulk's polarisation across its middle.", "r²SCAN+rVV10_barriers_at_the_bottom_and_top_eV": {"for_electrons": [1.89, 2.22], "for_holes": [1.45, 1.12]}, "r²SCAN+rVV10_upward_field_MV_per_cm": 1.9}, "r²SCAN+rVV10_surroundings": {"the_emptied_site": {"height_above_the_bottom_cation_plane_A": 14.51, "its_nearest_atoms_before_A": "Al 1.90; Al 1.90; Sc 2.11; Sc 2.15; Sc 2.97", "and_after_A": "Al 1.94; Al 1.94; Sc 2.09; Sc 2.38"}, "electrons_that_the_electrode's_own_atoms_gain_at_the_bottom_and_top_by_Bader": [0.07, 0.34], "cation_planes_from_the_bottom": {"height_A": [0.0, 2.5, 4.97, 7.45, 9.92, 12.38, 14.93, 17.51], "cations'_offset_above_their_layer's_anions_A": [0.42, 0.49, 0.49, 0.49, 0.48, 0.48, 0.54, 0.64], "that_offset_in_the_bulk_A": [0.5, 0.5, 0.5, 0.5, 0.5, 0.5, 0.5, 0.5], "states_at_the_Fermi_level_per_eV_and_cation": [0.02, 0.0028, 0.00033, 8.2e-05, 0.00017, 0.0011, 0.0078, 0.018], "cations'_mean_Bader_charge_e": [2.23, 2.23, 2.23, 2.23, 2.23, 2.22, 1.99, 2.18], "that_offset_without_the_defect_A": [0.44, 0.52, 0.52, 0.51, 0.51, 0.51, 0.51, 0.56], "the_defect's_shift_of_the_bands_against_the_Fermi_level_eV": [-0.09, -0.18, -0.3, -0.44, -0.55, -0.59, -0.67, -0.26]}}, "r²SCAN+rVV10_structure": {"formula": "Sc16N47Al32Pt40", "cell_A": [[5.636, 0.0, 0.0], [0.0, 9.81, 0.0], [1.888, -0.582, 31.489]], "only_these_atoms_are_printed": "those within 4.5 Å of the defect", "the_emptied_site_x_y_z_A": [4.94, 4.95, 14.51], "atoms_x_y_z_A": "N 0.20 3.15 11.84; N 0.19 6.75 11.84; N 2.77 4.95 12.03; Sc 4.87 4.95 12.13; Al 1.97 3.27 12.45; Al 1.97 6.63 12.45; Al 4.77 1.73 12.46; Al 4.77 8.17 12.46; N 4.69 1.87 14.33; N 1.88 6.71 14.33; N 1.89 3.19 14.34; N 4.70 8.03 14.34; Sc 2.88 4.96 14.84; Al 2.92 1.71 14.97; Al 2.91 8.19 14.97; Al 0.13 3.26 14.98; Al 0.13 6.64 14.98; N 0.16 3.21 16.84; N 2.98 1.81 16.84; N 0.16 6.69 16.84; N 2.98 8.08 16.84; N 2.78 4.96 16.89; Al 1.97 3.30 17.44; Al 4.77 8.20 17.45; Al 4.76 1.71 17.50; Al 1.96 6.60 17.50; Sc 4.83 4.94 17.60"}, "run_times": ["r²SCAN+rVV10 relaxation of the film's bulk crystal in VASP (12 atoms): 1,844 s on 32 vCPUs (AMD EPYC).", "r²SCAN+rVV10, PBEsol, LDA, RPBE, TASK band edges of the film's bulk crystal in VASP (12 atoms): 82 s on 32 vCPUs (Intel Xeon).", "HSE06 band edges of the film's bulk crystal in VASP (12 atoms): 927 s on 32 vCPUs (AMD EPYC).", "r²SCAN+rVV10 Berry phases and PBEsol optical permittivity of the film's bulk crystal in VASP (12 atoms): 672 s on 32 vCPUs (AMD EPYC).", "r²SCAN+rVV10 relaxation of an electrode's bulk crystal in VASP (4 atoms): 309 s on 16 vCPUs (AMD EPYC).", "r²SCAN+rVV10 relaxation and single points of a molecule in VASP (2 atoms): 178 s on 16 vCPUs (AMD EPYC).", "search for an interface's structure with the learned potential PET-MAD, 2 runs (88 atoms): 387 to 503 s each on 32 vCPUs (AMD EPYC, Intel Xeon).", "first relaxation of a capacitor with the learned potential PET-MAD, 7 runs (112 to 136 atoms): 14 to 24 s each on 8 vCPUs (AMD EPYC).", "r²SCAN+rVV10 relaxation of a capacitor in VASP, with steps from PET-MAD, 9 runs (112 to 136 atoms): 1,285 to 2,567 s each on 32 vCPUs (AMD EPYC, Intel Xeon).", "search for a defect's site with the learned potential PET-MAD (136 atoms): 62 s on 32 vCPUs (AMD EPYC).", "r²SCAN+rVV10 single point of a capacitor in VASP, with Bader charges by critic2, 2 runs (135 to 136 atoms): 1,056 to 1,218 s each on 32 vCPUs (AMD EPYC).", "PBEsol, LDA, RPBE single points of a capacitor in VASP, 2 runs (135 to 136 atoms): 990 to 996 s each on 32 vCPUs (Intel Xeon).", "PBEsol single point of a capacitor in VASP, 2 runs (135 to 136 atoms): 825 to 1,068 s each on 32 vCPUs (AMD EPYC, Intel Xeon).", "r²SCAN+rVV10 single point of a capacitor with spin in VASP, 2 runs (135 to 136 atoms): 2,526 to 4,445 s each on 32 vCPUs (AMD EPYC, Intel Xeon).", "TASK single point of a capacitor in VASP (136 atoms): 928 s on 32 vCPUs (Intel Xeon).", "r²SCAN+rVV10 band edges and Berry phase of a crystal that repeats the film's middle in VASP (12 atoms): 83 s on 32 vCPUs (AMD EPYC)."]}